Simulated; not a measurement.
{"reaction": "SiH3N(CH3)2 + SiH2Cl2 → SiH3SiHCl2 + HN(CH3)2", "what": "Silylation in the gas: the SiHCl2 of SiH2Cl2 takes the place of N(CH3)2 on Si, and that leaves with its H.", "about": "One reaction of two uncharged molecules in the gas. The first is a precursor for atomic layer or chemical vapour deposition, a fragment of one or the product of its earlier exchanges, and the other a co-reactant, etchant, by-product or radical that it may meet. Such reactions run where doses overlap, and are only analogues of those on a surface. The reaction was listed by rule, so the same pair may react faster in another way, and its molecules may never have been made. Each is taken as a monomer, though some, such as BH3 and many of Al's, dimerise. Formulas show which atoms are joined, and no multiple bonds.", "method": {"program": "PySCF 2.15.1, in Gaussian basis sets with density fitting. Elements beyond Kr have scalar-relativistic core potentials, and lighter ones no relativity.", "search": "The learned potential OrbMol-v2 searched each molecule's shapes, conformers and spins. It sought the path from random guesses with the bonds half made, and by drawing the free molecules together, and followed each saddle down on both sides. Isomers of one complex are taken to interconvert freely.", "structures": "The lowest few forms of each molecule and the lowest path's saddles were relaxed in ωB97X-D3(BJ), in def2-TZVP with def2-SVP on C and H. So were that path's intermediates, and the reactants' complex and the deepest one where the potential binds them by over 34 kJ/mol, in one whole spin. That functional also gave the harmonic vibrations (by finite differences), the dipoles, the Mayer bond orders and the Hirshfeld charges, whose free atoms are spherical, spin-restricted Hartree–Fock ones.", "energies": "Single points on those structures in def2-TZVPD, with no counterpoise correction. ωB97M-V is the main method, and each molecule has the spin that is lowest in it. Open shells are unrestricted, and so is a singlet saddle, pair's complex or molecule with a partly filled d shell, where ωB97X-D3(BJ) finds that lower. Those states were tested for stability only in that functional, from which the others start. The d⁰ molecules of Cr, Ru and Os were tested too, unless a doubt says otherwise, but are taken as open shells only where all four functionals prefer that by 8 kJ/mol or more, since exact exchange favours it. Other singlet molecules are restricted and untested. r²SCAN has no exact exchange, and usually puts barriers too low. Spin–orbit coupling is left out, but for the levels of free O, OH and halogen atoms, which are from separate first-order PBE0 runs in our DFT code.", "CCSD(T)": "On restricted Hartree–Fock orbitals with a frozen core, in def2-TZVPP, plus MP2's change on going to def2-QZVPP. It isn't extrapolated to a complete basis. Transition metals' outer s and p shells, and the d shells of Ga to Br and In to I, are correlated in these valence bases with no counterpoise correction, which overbinds their saddles and complexes (by up to 26 kJ/mol, or 39%, in a few tests in MP2).", "thermal_terms": "Ideal gases at 1 bar, of rigid rotors with unscaled harmonic vibrations, each in one conformer. The entropy of modes under about 100 cm⁻¹ is damped by Grimme's formula. All the methods share these terms.", "rates": "Transition-state theory from the free reactants over each saddle, with Eckart's tunnelling. That is in series with their meeting, as hard spheres 5 Å across, and with the products' parting, by detailed balance with such a meeting (or for a single product, with its falling apart at kT/h). They're forward rates, in the limit of high pressure, with any complex in a steady state. An error of 10 kJ/mol changes one eightfold at 300 °C. The shared entropies' error can be tenfold too, and isn't in the spread."}, "known_errors": ["Against measurements on small molecules, ωB97M-V missed three of our five marks. Its reaction enthalpies are off by 7 kJ/mol on average (8%) in 27 cases with no transition metal, which passed, and by 20 (24%) in 14 with one, which missed. Its 16 rates of abstraction are off threefold on average, which passed. Its 12 other rates are off twentyfold, and their changes between like cases by 106%, which missed. The worst are its only two of transition metals: Ti(NMe2)4 with NH3 is ten million times too slow, for no known reason, and Fe(CO)4 with H2, which changes spin, 20,000 times too fast. Its 20 activation energies are off by 7 kJ/mol (42%), which missed. In that order CCSD(T), which lacks that Ti case, is off by 6%, 16%, elevenfold, eightfold and 21%. Four more cases have no calculated rate. Nearly all the rates are of silanes and germanes, and none is of Mo, W, Ru, Rh or Ir, nor of an exchange between centres, a silylation, an addition to an oxo or a transfer of O.", "In 47 random cases with a rate, most of them small, a separate search from other random starts gave one over ten times higher in 1 (2%), by 300,000 times, and over ten times lower in 2.", "DFT refines only the potential's lowest saddle for a stage, unless that fails. "], "molecules": {"SiH3N(CH3)2": {"spin": "singlet", "reacting_bonds": ["Si–N 1.72 Å, order 1.11"], "charges_e": ["Si +0.34"], "dipole_D": 1.06, "symmetry_number": 1}, "SiH2Cl2": {"spin": "singlet", "reacting_bonds": ["H–Si 1.47 Å, order 0.94"], "dipole_D": 1.23, "symmetry_number": 2}, "SiH3SiHCl2": {"spin": "singlet", "reacting_bonds": ["Si–Si 2.32 Å, order 0.93"], "charges_e": ["Si +0.21"], "dipole_D": 1.58, "symmetry_number": 1}, "HN(CH3)2": {"spin": "singlet", "reacting_bonds": ["H–N 1.01 Å, order 0.98"], "dipole_D": 1.07, "symmetry_number": 1}}, "reaction_enthalpy_at_298_K_kJ_mol": {"ωB97M-V": 53.4, "PW6B95-D3(BJ)": 44.6, "PBE0-D3(BJ)": 36.1, "r²SCAN-D4": 44.2, "CCSD(T)": 51.2, "range": "17.3 kJ/mol, 38% of their mean size", "signs": "agree"}, "of_which_zero_point_kJ_mol": 5.0, "reaction_entropy_at_298_K_J_mol_K": 9.9, "ωB97M-V_reaction_free_energy_at_1_bar_kJ_mol": {"100 °C": 49.8, "200 °C": 48.9, "300 °C": 48.1, "400 °C": 47.2}, "paths": [{"whole_spin": "singlet", "tries": 176, "path": "The lowest found. A lower one may exist.", "stages": [{"saddle_between": "the reactants' complex and the products' complex, by descents in DFT", "imaginary_mode_cm-1": "99i", "enthalpy_over_the_free_reactants_at_298_K_kJ_mol": {"ωB97M-V": 134.1, "PW6B95-D3(BJ)": 131.6, "PBE0-D3(BJ)": 120.5, "r²SCAN-D4": 132.8, "CCSD(T)": 141.2, "range": "20.7 kJ/mol, 16% of their mean size", "signs": "agree"}, "of_which_zero_point_kJ_mol": 10.9, "entropy_at_298_K_J_mol_K": -170.0, "parting": ["Si–N 1.84 Å, order 0.80", "H–Si 2.17 Å, order 0.28"], "forming": ["Si–Si 3.46 Å, order 0.17", "H–N 1.06 Å, order 0.77"], "charge_on_the_first_reactants_atoms_e": 0.47, "structure_Å": "C 0.00 0.00 0.00; H 0.19 1.01 0.40; H 0.96 -0.52 -0.12; H -0.66 -0.56 0.68; N -0.65 0.14 -1.33; C -0.77 -1.14 -2.06; H -1.41 -1.83 -1.50; H 0.23 -1.58 -2.19; H -1.21 -0.95 -3.05; Si -2.21 1.11 -1.24; H -2.63 1.38 -2.62; H -3.12 0.13 -0.60; H -2.01 2.28 -0.37; Cl 2.47 1.70 -1.88; Si 0.66 2.88 -2.07; H 1.19 4.01 -2.89; H -0.08 0.84 -1.88; Cl 0.59 3.83 -0.15"}], "lowest_complexes_found": [{"what": "the products' complex", "enthalpy_over_the_free_reactants_at_298_K_kJ_mol": {"ωB97M-V": 23.2, "PW6B95-D3(BJ)": 16.4, "PBE0-D3(BJ)": 4.6, "r²SCAN-D4": 16.3, "range": "18.6 kJ/mol, 123% of their mean size", "signs": "agree"}, "entropy_at_298_K_J_mol_K": -164.6, "parting": ["Si–N 3.28 Å, order 0.00", "H–Si 2.59 Å, order 0.00"], "forming": ["Si–Si 2.32 Å, order 0.93", "H–N 1.02 Å, order 0.95"], "other_bonds_between_the_two": ["N–Si 2.23 Å, order 0.41"], "charge_on_the_first_reactants_atoms_e": 0.08}]}], "rates": {"°C": [100, 200, 300, 400], "log10_rate_constant_cm3_per_molecule_and_s": {"ωB97M-V": [-34.2, -30.1, -27.4, -25.6], "PW6B95-D3(BJ)": [-33.8, -29.8, -27.2, -25.4], "PBE0-D3(BJ)": [-32.3, -28.6, -26.2, -24.5], "r²SCAN-D4": [-34.0, -30.0, -27.3, -25.5], "CCSD(T)": [-35.2, -30.9, -28.1, -26.1], "range": [2.9, 2.3, 1.9, 1.6]}, "ωB97M-V_log10_chance_per_collision": [-24.7, -20.7, -18.1, -16.2], "ωB97M-V_limited_at_300_°C_by": "a saddle", "ωB97M-V_tunnelling_factor_at_the_highest_saddle": [1.0, 1.0, 1.0, 1.0]}, "run_times": ["search over shapes, conformers and spins, with the learned potential OrbMol-v2, 4 runs (5 to 13 atoms): 13 to 25 s each on 4 vCPUs (AMD EPYC, Intel Xeon).", "ωB97X-D3(BJ) relaxations and vibrations, and single points in four functionals, in PySCF, 3 runs (5 to 13 atoms): 66 to 245 s each on 4 vCPUs (AMD EPYC).", "ωB97X-D3(BJ) relaxations and vibrations, and single points in four functionals, in PySCF (8 atoms): 135 s on 8 vCPUs (AMD EPYC).", "search for a reaction's path, with the learned potential OrbMol-v2, 2 runs (18 atoms): 373 to 690 s each on 16 vCPUs (AMD EPYC, Intel Xeon).", "ωB97X-D3(BJ) saddle search and vibrations, and single points in four functionals, in PySCF (18 atoms): 2,710 s on 8 vCPUs (Intel Xeon).", "ωB97X-D3(BJ) relaxation of a complex, its vibrations, and single points in four functionals, in PySCF (18 atoms): 1,491 s on 8 vCPUs (Intel Xeon).", "CCSD(T) in a triple-zeta basis, and MP2 in that and a quadruple-zeta one, in PySCF (18 atoms): 2,179 s on 32 vCPUs (AMD EPYC).", "CCSD(T) in a triple-zeta basis, and MP2 in that and a quadruple-zeta one, in PySCF, 2 runs (8 to 13 atoms): 173 to 349 s each on 8 vCPUs (AMD EPYC).", "CCSD(T) in a triple-zeta basis, and MP2 in that and a quadruple-zeta one, in PySCF, 2 runs (5 to 10 atoms): 63 to 91 s each on 4 vCPUs (AMD EPYC)."]}